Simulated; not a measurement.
{"formula": "P2O3", "space_group": "P2_1", "property": "effective masses", "method": {"name": "r²SCAN+rVV10 without spin–orbit coupling or phonons, as the bare bands' conductivity masses, averaged over each edge's carriers at 300 K", "program": "The DFT code and BoltzTraP2 26.3.1", "known_error": "In our tests against HSE06 with spin–orbit coupling, r²SCAN's mean masses were 8% off for the electrons of 12 semiconductors and 13% off for the holes of nine, which were mostly too light."}, "notes": ["The layers lie in the ab plane.", "A carrier's mass is the harmonic mean over directions.", "The distance to the next band is the least at one k-point, among the states within 0.1 eV of the edge.", "Coordinates of k are in the reciprocal axes of the conventional cell.", "The remaining notes are on the crystal's structure and ground state.", "The gap in r²SCAN+rVV10 is typically 20 to 30% too narrow, by our tests."], "caution": "The crystal's structure or ground state is in some doubt; see the notes after the results.", "values": {"electron_mass_mₑ": 1.4, "electron_masses_by_direction_mₑ": {"at 4° from [10−1]": 0.68, "along b": 2.3, "at 2° from [101]": 5.4}, "electron_mass_within_layers_mₑ": 1.4, "electron_density_of_states_mass_mₑ": 3.1, "effective_density_of_conduction_states_at_300_K_per_cm3": 1.4e+20, "conduction_bottom_at": "near k = (0.52, 0.21, −0.47)", "distance_to_the_next_conduction_band_eV": 0.2, "hole_mass_mₑ": 0.98, "hole_masses_by_direction_mₑ": {"at 16° from [10−1]": 0.62, "along b": 0.91, "at 15° from [101]": 2.9}, "hole_mass_within_layers_mₑ": 0.79, "hole_density_of_states_mass_mₑ": 1.2, "effective_density_of_valence_states_at_300_K_per_cm3": 3.1e+19, "valence_top_at": "Γ", "distance_to_the_next_valence_band_eV": 0.48}, "structure": {"cell": {"a": 7.962, "b": 4.416, "c": 8.155, "beta": 102.82}, "sites": [["P", "2a", 0.0899, 0, 0.1129], ["P", "2a", 0.1214, 0.5478, 0.5689], ["P", "2a", 0.3793, 0.9051, 0.9291], ["P", "2a", 0.4102, 0.432, 0.387], ["O", "2a", 0.0496, 0.8916, 0.556], ["O", "2a", 0.038, 0.2123, 0.9405], ["O", "2a", 0.2367, 0.5827, 0.4232], ["O", "2a", 0.2687, 0.866, 0.0782], ["O", "2a", 0.442, 0.2538, 0.9586], ["O", "2a", 0.4538, 0.2072, 0.5547]], "relaxed_in": "r²SCAN+rVV10", "starting_structure": "a guess, made by putting other elements into another crystal's structure, and relaxing or resizing it with learned potentials"}, "ground_state": {"method": "r²SCAN+rVV10", "program": "dft", "energy_above_hull_meV_per_atom": 165, "magnetic_order": "none"}, "notes_on_the_results": {"notes": ["The remaining notes are on the crystal's structure and ground state.", "The crystal's relaxation moved far from the starting structure."]}, "run_times": {"this_property": ["r²SCAN+rVV10 single point with band energies, 5 runs (20 atoms, 36 k-points): from 13 s (bands at 56 k-points) to 27 s (bands at 320 k-points) on 16 vCPUs (AMD EPYC), summing to 1.7 min.", "r²SCAN+rVV10 single point with band energies (20 atoms, 36 k-points, bands at 1 k-point): 20 s on 4 vCPUs (Intel Xeon).", "BoltzTraP2, band interpolation and Boltzmann transport (20 atoms, 5 bands, 548 irreducible k-points): 4 s on 4 vCPUs (Intel Xeon).", "Together these used 29 vCPU-minutes."]}}